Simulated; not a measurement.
{"material": "Pnnm RuP₂(010) on F-43m CuCl(110)", "family": "junctions of semiconductors and insulators", "design": {"substrate": "CuCl", "film": "RuP2", "fit": 1}, "method": "One abrupt interface between two stoichiometric slabs in vacuum, at 0 K, with the film strained to the substrate. Indices are on the axes of each space group's standard setting. Each crystal was relaxed beforehand in r²SCAN+rVV10 in VASP. The learned potential PET-MAD ranked its faces and endings, and with D3 chose the arrangement, and but for magnetic metals and some other magnets set the film's thinning and inner displacements and each slab's far face, which DFT holds as they are. r²SCAN+rVV10 in our DFT code (PAW, 480 eV, dipole correction) relaxed up to 6 Å on each side of the interface, and the same atoms of each slab alone, for up to three pairs of endings. The values are those of the pair with the highest work of separation less the cost of its two cuts, which is the potential's less what the bare slabs gain in DFT. Band edges are those of the unstrained bulk crystals in HSE06, plus any spin–orbit shift from r²SCAN in VASP, lined up by the atoms' potentials in each slab's middle, and followed to the interface along any field there.", "check_against_measurements": {"summary": "The valence offsets were compared with published measurements on 103 pairs, whatever face was measured, and the conduction offsets on 40, many of them derived from measured gaps. They were 0.91 and 0.93 eV off (root mean square). Half of the valence offsets were within 0.38 eV, but 19 missed by over 1 eV, and the worst by 3.9 eV. Sorted afterwards, those with a face that is said to be made neutral by a partly filled plane, or with a warning of a field, did no better than predicting no change, and those with a gap of over 6 eV were about 1.2 eV off. The work and the dipole are unchecked. About a fifth of the library was added after this comparison: most of its magnets, ordered alloys and semimetals, every crystal of over 24 atoms, and those with Pr, Nd or a noble gas.", "properties": {"valence offset": {"bar": "missed, with a mean error in a change of 0.92 eV, against a bar of 0.35 and 1.76 for predicting no change", "least_change_taken_as_resolved": "0.95 eV"}, "conduction offset": {"bar": "missed, with a mean error in a change of 0.70 eV, against a bar of 0.35 and 1.42 for predicting no change", "least_change_taken_as_resolved": "0.95 eV"}}}, "known_limit": "Our DFT code often warns that a k-mesh, which is shifted off Γ, lacks the crystal's symmetry. For 107 bulk crystals with that warning, the HSE06 gaps were within 0.1 eV of VASP's. Its effect on the slabs is untested.", "warnings": ["Nothing tests how far the two crystals would react in time, or whether this interface could be grown. Other faces, endings or oxygen contents can give very different values."], "caution": "Some of these results are doubtful; see the notes after them.", "substrate": {"formula": "CuCl", "space_group": "F-43m", "lattice_lengths_A": [5.329, 5.329, 5.329], "face": "(110)", "cells_in_the_ending": 1, "outer_planes_before_relaxing": "CuCl, CuCl at 1.9 Å", "on_the_relaxed_bare_face": "each element's outermost atom lies at a depth of 0.0 Å for Cl and 1.1 Å for Cu", "hse06_gap_eV": 2.36, "r2scan_rvv10_gap_without_spin_orbit_coupling_eV": 0.94, "spin_orbit_coupling_included": true, "bare_ionisation_energy_eV": 5.84, "bare_electron_affinity_eV": 3.47}, "film": {"formula": "RuP2", "space_group": "Pnnm", "lattice_lengths_A": [5.105, 5.891, 2.889], "face": "(010)", "cells_in_the_ending": 1, "outer_planes_before_relaxing": "P, Ru at 0.7 Å, P at 1.5 Å, P at 2.9 Å", "on_the_relaxed_bare_face": "each element's outermost atom lies at a depth of 0.0 Å for P and 0.9 Å for Ru", "note": "The lattice lengths are the unstrained crystal's, and the bare levels the strained film's.", "hse06_gap_eV": 1.05, "r2scan_rvv10_gap_without_spin_orbit_coupling_eV": 0.61, "spin_orbit_coupling_included": true, "bare_ionisation_energy_eV": 6.24, "bare_electron_affinity_eV": 5.2}, "fit": "4 cells of RuP₂(010) on 3 of CuCl(110), with [100] along [001], in 60.2 Å² and 168 atoms; the film is strained by +4.4% and −2.2% in the plane and −0.7% along its normal", "values": {"valence_offset_eV": -0.11, "conduction_offset_eV": -1.43, "work_of_separation_J_per_m2": 1.4, "shortest_distance_across_A": 2.16, "interface_dipole_eV": 0.29, "alignment": "between types I and II, as the two valence edges are nearly level"}, "standard_errors": {"valence_offset_eV": 0.2, "conduction_offset_eV": 0.2, "interface_dipole_eV": 0.2}, "definitions": {"valence_offset_eV": "The film's valence edge less the substrate's.", "conduction_offset_eV": "The film's conduction edge less the substrate's.", "work_of_separation_J_per_m2": "The energy to part the interface into two relaxed slabs, with the film still strained.", "shortest_distance_across_A": "The shortest distance between an atom of the substrate and one of the film.", "interface_dipole_eV": "How far joining raises the film's levels against the substrate's, from where a common vacuum level puts them.", "standard_errors": "Rough allowances for tied endings, a field in a slab, charge in r²SCAN's bands or a semimetal's gap on the k-mesh. They aren't statistical, and leave out the method's own error."}, "search": ["the learned potential PET-MAD, with D3's dispersion, relaxed 32 placings, and has a work of separation of 1.46 J/m² for this one", "CuCl ends, before relaxing and in one cell of its face, in CuCl, CuCl at 1.9 Å", "RuP₂ ends, before relaxing and in one cell of its face, in P, Ru at 0.7 Å, P at 1.5 Å, P at 2.9 Å"], "other_endings": [], "bonding": "shortest distance across 2.16 Å (P–Cu, the film's atom first); contacts within 1.17 times their covalent radii and 0.7 Å of both atoms' shortest: P–Cu 10.0 per nm² at 2.16–2.53 Å, Ru–Cl 5.0 per nm² at 2.66–2.68 Å", "structure": {"cell_A": [[0.0, 5.329, 0.0], [-11.305, 0.0, 0.0], [0.0, 0.0, 57.6]], "symbols": "Cu Cl Cu Cl Cu Cl Cu Cl Cu Cl Cu Cl Cu Cl Cu Cl Cu Cl Cu Cl Cu Cl Cu Cl Cu Cl Cu Cl Cu Cl Cu Cl Cu Cl Cu Cl Cu Cl Cu Cl Cu Cl Cu Cl Cu Cl Cu Cl Cu Cl Cu Cl Cu Cl Cu Cl Cu Cl Cu Cl Cu Cl Cu Cl Cu Cl Cu Cl Cu Cl Cu Cl P Ru P P Ru P P Ru P P Ru P P Ru P P Ru P P Ru P P Ru P P Ru P P Ru P P Ru P P Ru P P Ru P P Ru P P Ru P P Ru P P Ru P P Ru P P Ru P P Ru P P Ru P P Ru P P Ru P P Ru P P Ru P P Ru P P Ru P P Ru P P Ru P P Ru P P Ru P P Ru P", "substrate_atoms": 72, "positions_from_the_learned_potential_A": [[-5.64, 2.87, 7.62], [-7.52, 3.62, 6.56], [-7.52, 4.48, 8.6], [-5.65, 0.84, 8.7], [-5.66, 2.54, 10.17], [-7.54, 3.78, 10.73], [-7.54, 0.0, 12.42], [-5.65, 1.33, 12.42], [-5.65, 2.66, 14.3], [-7.54, 4.0, 14.3], [-7.54, 0.0, 16.19], [-5.65, 1.33, 16.19], [-5.65, 2.66, 18.07], [-7.54, 4.0, 18.07], [-7.54, 0.0, 19.96], [-5.65, 1.33, 19.96], [-5.65, 2.66, 21.84], [-7.54, 4.0, 21.84], [-7.53, 0.16, 23.6], [-5.69, 1.42, 23.74], [-5.12, 3.48, 27.55], [-7.51, 3.92, 25.39], [-7.7, 4.02, 27.57], [-5.25, 1.19, 27.5], [-1.87, 2.87, 7.62], [-3.76, 3.62, 6.56], [-3.75, 4.48, 8.6], [-1.88, 0.84, 8.7], [-1.89, 2.54, 10.17], [-3.77, 3.78, 10.73], [-3.77, 0.0, 12.42], [-1.88, 1.33, 12.42], [-1.88, 2.66, 14.3], [-3.77, 4.0, 14.3], [-3.77, 0.0, 16.19], [-1.88, 1.33, 16.19], [-1.88, 2.66, 18.07], [-3.77, 4.0, 18.07], [-3.77, 0.0, 19.96], [-1.88, 1.33, 19.96], [-1.88, 2.66, 21.84], [-3.77, 4.0, 21.84], [-3.84, 0.18, 23.59], [-1.93, 1.41, 23.78], [-1.91, 3.03, 25.83], [-3.94, 3.92, 25.35], [-3.16, 4.87, 27.29], [-1.9, 1.41, 27.46], [-9.41, 2.87, 7.62], [-11.29, 3.62, 6.56], [-11.29, 4.48, 8.6], [-9.41, 0.84, 8.7], [-9.42, 2.54, 10.17], [-0.0, 3.78, 10.73], [0.0, 0.0, 12.42], [-9.42, 1.33, 12.42], [-9.42, 2.66, 14.3], [0.0, 4.0, 14.3], [0.0, 0.0, 16.19], [-9.42, 1.33, 16.19], [-9.42, 2.66, 18.07], [0.0, 4.0, 18.07], [0.0, 0.0, 19.96], [-9.42, 1.33, 19.96], [-9.42, 2.66, 21.84], [0.0, 4.0, 21.84], [-0.04, 0.22, 23.55], [-9.42, 1.4, 23.77], [-9.24, 2.63, 25.98], [-11.21, 3.94, 25.28], [-0.42, 4.79, 27.3], [-9.95, 1.2, 27.52], [-4.82, 1.14, 51.04], [-6.23, 4.73, 50.26], [-4.82, 2.91, 49.65], [-6.23, 0.21, 48.17], [-4.82, 2.0, 47.44], [-6.23, 3.78, 46.72], [-4.82, 1.13, 45.27], [-6.23, 4.67, 44.54], [-4.82, 2.87, 43.8], [-6.23, 0.21, 42.35], [-4.82, 2.0, 41.61], [-6.23, 3.79, 40.88], [-4.82, 1.13, 39.42], [-6.23, 4.67, 38.69], [-4.82, 2.87, 37.96], [-6.23, 0.21, 36.5], [-4.82, 2.0, 35.77], [-6.23, 3.79, 35.03], [-4.8, 1.13, 33.57], [-6.23, 4.68, 32.87], [-4.8, 2.88, 32.09], [-6.24, 0.29, 30.71], [-4.85, 2.06, 29.98], [-6.34, 3.85, 29.36], [-7.65, 1.14, 51.04], [-9.06, 4.73, 50.26], [-7.64, 2.91, 49.65], [-9.06, 0.21, 48.17], [-7.64, 2.0, 47.44], [-9.06, 3.78, 46.72], [-7.65, 1.13, 45.27], [-9.06, 4.67, 44.54], [-7.64, 2.87, 43.8], [-9.06, 0.21, 42.35], [-7.64, 2.0, 41.61], [-9.06, 3.79, 40.88], [-7.65, 1.13, 39.42], [-9.06, 4.67, 38.69], [-7.64, 2.87, 37.96], [-9.06, 0.21, 36.5], [-7.64, 2.0, 35.77], [-9.06, 3.79, 35.03], [-7.64, 1.11, 33.6], [-9.06, 4.68, 32.87], [-7.65, 2.88, 32.19], [-9.05, 0.26, 30.71], [-7.66, 2.07, 30.1], [-9.03, 3.86, 29.32], [-10.47, 1.14, 51.04], [-0.58, 4.73, 50.26], [-10.47, 2.91, 49.65], [-0.58, 0.21, 48.17], [-10.47, 2.0, 47.44], [-0.58, 3.78, 46.72], [-10.47, 1.13, 45.27], [-0.58, 4.67, 44.54], [-10.47, 2.87, 43.8], [-0.58, 0.21, 42.35], [-10.47, 2.0, 41.61], [-0.58, 3.79, 40.88], [-10.47, 1.13, 39.42], [-0.58, 4.67, 38.69], [-10.47, 2.87, 37.96], [-0.58, 0.21, 36.5], [-10.47, 2.0, 35.77], [-0.58, 3.79, 35.03], [-10.48, 1.13, 33.57], [-0.58, 4.68, 32.85], [-10.48, 2.88, 32.1], [-0.56, 0.26, 30.66], [-10.43, 2.07, 29.99], [-0.54, 3.86, 29.25], [-1.99, 1.14, 51.04], [-3.41, 4.73, 50.26], [-1.99, 2.91, 49.65], [-3.4, 0.21, 48.17], [-1.99, 2.0, 47.44], [-3.4, 3.78, 46.72], [-1.99, 1.13, 45.27], [-3.41, 4.67, 44.54], [-1.99, 2.87, 43.8], [-3.41, 0.21, 42.35], [-1.99, 2.0, 41.61], [-3.41, 3.79, 40.88], [-1.99, 1.13, 39.42], [-3.41, 4.67, 38.69], [-1.99, 2.87, 37.96], [-3.41, 0.21, 36.5], [-1.99, 2.0, 35.77], [-3.41, 3.79, 35.03], [-1.99, 1.13, 33.56], [-3.4, 4.68, 32.84], [-1.98, 2.88, 32.09], [-3.4, 0.27, 30.65], [-1.97, 2.08, 29.97], [-3.38, 3.86, 29.24]], "relaxed_positions_A": [[-5.64, 2.87, 7.62], [-7.52, 3.62, 6.56], [-7.52, 4.48, 8.6], [-5.65, 0.84, 8.7], [-5.66, 2.54, 10.17], [-7.54, 3.78, 10.73], [-7.54, 0.0, 12.42], [-5.65, 1.33, 12.42], [-5.65, 2.66, 14.3], [-7.54, 4.0, 14.3], [-7.54, 0.0, 16.19], [-5.65, 1.33, 16.19], [-5.65, 2.66, 18.07], [-7.54, 4.0, 18.07], [-7.54, 0.0, 19.96], [-5.65, 1.33, 19.96], [-5.65, 2.66, 21.84], [-7.54, 4.0, 21.84], [-7.55, 0.18, 23.6], [-5.71, 1.44, 23.75], [-5.16, 3.5, 27.48], [-7.55, 3.95, 25.35], [-7.65, 4.06, 27.56], [-5.28, 1.22, 27.53], [-1.87, 2.87, 7.62], [-3.76, 3.62, 6.56], [-3.75, 4.48, 8.6], [-1.88, 0.84, 8.7], [-1.89, 2.54, 10.17], [-3.77, 3.78, 10.73], [-3.77, 0.0, 12.42], [-1.88, 1.33, 12.42], [-1.88, 2.66, 14.3], [-3.77, 4.0, 14.3], [-3.77, 0.0, 16.19], [-1.88, 1.33, 16.19], [-1.88, 2.66, 18.07], [-3.77, 4.0, 18.07], [-3.77, 0.0, 19.96], [-1.88, 1.33, 19.96], [-1.88, 2.66, 21.84], [-3.77, 4.0, 21.84], [-3.86, 0.21, 23.56], [-1.95, 1.43, 23.8], [-1.93, 3.02, 25.81], [-3.94, 3.98, 25.35], [-3.15, 4.84, 27.32], [-1.89, 1.39, 27.44], [-9.41, 2.87, 7.62], [-11.29, 3.62, 6.56], [-11.29, 4.48, 8.6], [-9.41, 0.84, 8.7], [-9.42, 2.54, 10.17], [-0.0, 3.78, 10.73], [0.0, 0.0, 12.42], [-9.42, 1.33, 12.42], [-9.42, 2.66, 14.3], [0.0, 4.0, 14.3], [0.0, 0.0, 16.19], [-9.42, 1.33, 16.19], [-9.42, 2.66, 18.07], [0.0, 4.0, 18.07], [0.0, 0.0, 19.96], [-9.42, 1.33, 19.96], [-9.42, 2.66, 21.84], [0.0, 4.0, 21.84], [-0.05, 0.24, 23.53], [-9.44, 1.42, 23.77], [-9.25, 2.64, 26.01], [-11.23, 3.96, 25.27], [-0.39, 4.75, 27.32], [-9.92, 1.2, 27.55], [-4.81, 1.12, 51.09], [-6.22, 4.71, 50.31], [-4.8, 2.89, 49.7], [-6.22, 0.19, 48.22], [-4.8, 1.98, 47.49], [-6.22, 3.76, 46.77], [-4.81, 1.11, 45.32], [-6.22, 4.65, 44.59], [-4.81, 2.85, 43.85], [-6.22, 0.19, 42.39], [-4.81, 1.98, 41.66], [-6.22, 3.77, 40.93], [-4.81, 1.11, 39.47], [-6.22, 4.65, 38.74], [-4.81, 2.85, 38.0], [-6.22, 0.19, 36.55], [-4.81, 1.98, 35.81], [-6.22, 3.77, 35.08], [-4.8, 1.1, 33.62], [-6.21, 4.64, 32.9], [-4.79, 2.85, 32.15], [-6.22, 0.23, 30.74], [-4.83, 2.04, 30.05], [-6.31, 3.81, 29.35], [-7.63, 1.12, 51.09], [-9.05, 4.71, 50.31], [-7.63, 2.89, 49.7], [-9.04, 0.19, 48.22], [-7.63, 1.98, 47.49], [-9.04, 3.76, 46.77], [-7.63, 1.11, 45.32], [-9.04, 4.65, 44.59], [-7.63, 2.85, 43.85], [-9.04, 0.19, 42.39], [-7.63, 1.98, 41.66], [-9.04, 3.77, 40.93], [-7.63, 1.11, 39.47], [-9.04, 4.65, 38.74], [-7.63, 2.85, 38.0], [-9.04, 0.19, 36.55], [-7.63, 1.98, 35.81], [-9.04, 3.77, 35.08], [-7.63, 1.08, 33.64], [-9.05, 4.64, 32.9], [-7.63, 2.85, 32.21], [-9.04, 0.21, 30.73], [-7.64, 2.03, 30.16], [-9.0, 3.81, 29.3], [-10.46, 1.12, 51.09], [-0.57, 4.71, 50.31], [-10.46, 2.89, 49.7], [-0.56, 0.19, 48.22], [-10.46, 1.98, 47.49], [-0.56, 3.76, 46.77], [-10.46, 1.11, 45.32], [-0.57, 4.65, 44.59], [-10.46, 2.85, 43.85], [-0.57, 0.19, 42.39], [-10.46, 1.98, 41.66], [-0.57, 3.77, 40.93], [-10.46, 1.11, 39.47], [-0.57, 4.65, 38.74], [-10.46, 2.85, 38.0], [-0.57, 0.19, 36.55], [-10.46, 1.98, 35.81], [-0.57, 3.77, 35.08], [-10.46, 1.1, 33.62], [-0.57, 4.65, 32.89], [-10.47, 2.85, 32.15], [-0.55, 0.23, 30.7], [-10.42, 2.06, 30.04], [-0.53, 3.83, 29.27], [-1.98, 1.12, 51.09], [-3.39, 4.71, 50.31], [-1.98, 2.89, 49.7], [-3.39, 0.19, 48.22], [-1.98, 1.98, 47.49], [-3.39, 3.76, 46.77], [-1.98, 1.11, 45.32], [-3.39, 4.65, 44.59], [-1.98, 2.85, 43.85], [-3.39, 0.19, 42.39], [-1.98, 1.98, 41.66], [-3.39, 3.77, 40.93], [-1.98, 1.11, 39.47], [-3.39, 4.65, 38.74], [-1.98, 2.85, 38.0], [-3.39, 0.19, 36.55], [-1.98, 1.98, 35.81], [-3.39, 3.77, 35.08], [-1.98, 1.1, 33.61], [-3.39, 4.65, 32.88], [-1.98, 2.86, 32.13], [-3.4, 0.23, 30.69], [-1.97, 2.08, 30.01], [-3.39, 3.82, 29.26]], "largest_force_eV_per_A": 0.03}, "notes_on_the_results": {"warnings": ["In r²SCAN's narrower gaps the two crystals' bands overlap, so charge that passes between them may make the offsets too small.", "The joined cell has rearranged, moving an atom of Cu in CuCl by 2.1 Å, and another search could end elsewhere.", "The crystals have begun to react or mix, and the values include that. These atoms have lost at least half of their shortest bonds to their own crystal, and are bonded to the other: 2 Cu of CuCl (from Cl to P)."]}, "run_times": ["structure search with the learned potential PET-MAD and D3 (168 atoms): 288 s on 16 vCPUs (AMD EPYC).", "r²SCAN+rVV10 potentials and edges of a bulk crystal in our DFT code, 2 runs (2 to 6 atoms): 4 to 6 s each on 16 vCPUs (AMD EPYC).", "HSE06 band edges of a bulk crystal in our DFT code, 2 runs (2 to 6 atoms): 5 s each on 16 vCPUs (AMD EPYC).", "r²SCAN+rVV10 relaxation of a slab in our DFT code, 3 runs (72 to 168 atoms): 146 to 893 s each on 16 vCPUs (Intel Xeon).", "r²SCAN+rVV10 single point of a slab in our DFT code, 3 runs (72 to 168 atoms): 45 to 394 s each on 16 vCPUs (Intel Xeon)."]}